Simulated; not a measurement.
{"series": "Wet etching by HF₂⁻, with 3 further water molecules: Si–OSi(OH)₃, with OH or CH₃ on the centre", "what_changes": "the number of CH₃ groups on the centre", "about": "These values are gathered from the members' own records, and the series may have further members that aren't given here. A pair of members is compared in the methods that have both. The methods disagree on it if two put it in opposite orders, each by more than any stated margin, and it's otherwise too close to tell if one is within that margin. Signs are counted likewise. A percentage is null where the mean size is within the margin. Agreement between methods doesn't show that they're right.", "quantities": [{"quantity": "the free-energy barrier at 25 °C, in kJ/mol, as the largest rise from the separate reactants, their complex or an intermediate", "methods_and_checks": ["Each cluster is a free molecule, whose name gives the bond that breaks after a dash, or as atoms 1 and 2 of its SMILES, and one step's rate isn't a film's etch rate. The functionals' values are def2-TZVPD single points by PySCF 2.15.1, in SMD water unless another continuum is named, on B3LYP-D4's structures, which a learned potential proposed, and with B3LYP-D4's vibrations. Any CCSD(T) is Psi4 1.11's DLPNO, with MP2's correction to the basis limit and ωB97M-V's solvation. The separate reactants are the cluster alone, and the etchant with its waters, each at 1 mol/L but for water, which is pure. Every method's barrier is along the path whose top is the lowest found by ωB97M-V, though it may start from a minimum beside that path, and every method's highest free energy is on that same path, which needn't be the lowest by the other methods. These calculations missed their check against measurements. ωB97M-V's barriers are 13 kJ/mol (17%) off on average for molecules in water, and order 49 of 53 clearly different pairs rightly, but its differences are about as far off as the measured ones are large. Against films' etch rates it's 27 kJ/mol (30%) off for Si, Ge and their compounds, and 44 (54%) too low for metals' oxides. It orders only 24 of 35 clear pairs of films rightly, and wrongly makes nitride faster than silica in dilute HF, and Ge slower than Si in H₂O₂."], "members": [{"member": "Si(OH)₃–OSi(OH)₃", "note": "Associative.", "ωB97M-V": 48.5, "PBE0-D3(BJ)": 51.3, "r²SCAN-D4": 45.5, "LC-ωPBE-D3(BJ)": 54.6, "CCSD(T)": 60.5, "ωB97M-V in C-PCM": 49.4}, {"member": "Si(CH₃)(OH)₂–OSi(OH)₃", "note": "Associative.", "ωB97M-V": 54.7, "PBE0-D3(BJ)": 56.0, "r²SCAN-D4": 53.1, "LC-ωPBE-D3(BJ)": 63.8, "ωB97M-V in C-PCM": 52.1}, {"member": "Si(CH₃)₃–OSi(OH)₃", "note": "Associative.", "ωB97M-V": 94.5, "PBE0-D3(BJ)": 97.5, "r²SCAN-D4": 86.2, "LC-ωPBE-D3(BJ)": 104.1, "CCSD(T)": 105.5, "ωB97M-V in C-PCM": 94.0}], "agreement": {"margin": 4.0, "all methods": {"on_each_member's_sign": {"agree": 3, "disagree": 0}, "on_each_pair's_order": {"agree": 2, "disagree": 0, "too_close_to_tell": 1}}, "PBE0-D3(BJ) against ωB97M-V": {"on_each_member's_sign": {"agree": 3, "disagree": 0}, "on_each_pair's_order": {"agree": 3, "disagree": 0}, "mean_difference": 2.37, "mean_absolute_difference_as_percent_of_the_mean_size": 3.6, "mean_absolute_difference_in_changes_between_members_as_percent_of_their_mean_size": 3.7}, "r²SCAN-D4 against ωB97M-V": {"on_each_member's_sign": {"agree": 3, "disagree": 0}, "on_each_pair's_order": {"agree": 3, "disagree": 0}, "mean_difference": -4.3, "mean_absolute_difference_as_percent_of_the_mean_size": 6.5, "mean_absolute_difference_in_changes_between_members_as_percent_of_their_mean_size": 14.6}, "LC-ωPBE-D3(BJ) against ωB97M-V": {"on_each_member's_sign": {"agree": 3, "disagree": 0}, "on_each_pair's_order": {"agree": 3, "disagree": 0}, "mean_difference": 8.27, "mean_absolute_difference_as_percent_of_the_mean_size": 12.5, "mean_absolute_difference_in_changes_between_members_as_percent_of_their_mean_size": 7.6}, "ωB97M-V in C-PCM against ωB97M-V": {"on_each_member's_sign": {"agree": 3, "disagree": 0}, "on_each_pair's_order": {"agree": 2, "disagree": 0, "too_close_to_tell": 1}, "mean_difference": -0.733, "mean_absolute_difference_as_percent_of_the_mean_size": 2.0, "mean_absolute_difference_in_changes_between_members_as_percent_of_their_mean_size": 7.6}, "CCSD(T) against ωB97M-V": {"on_each_member's_sign": {"agree": 2, "disagree": 0}, "on_each_pair's_order": {"agree": 1, "disagree": 0}, "mean_difference": 11.5, "mean_absolute_difference_as_percent_of_the_mean_size": 16.1, "mean_absolute_difference_in_changes_between_members_as_percent_of_their_mean_size": 2.2}}}, {"quantity": "the path's highest free energy above the separate reactants at 25 °C, in kJ/mol", "methods_and_checks": ["Each cluster is a free molecule, whose name gives the bond that breaks after a dash, or as atoms 1 and 2 of its SMILES, and one step's rate isn't a film's etch rate. The functionals' values are def2-TZVPD single points by PySCF 2.15.1, in SMD water unless another continuum is named, on B3LYP-D4's structures, which a learned potential proposed, and with B3LYP-D4's vibrations. Any CCSD(T) is Psi4 1.11's DLPNO, with MP2's correction to the basis limit and ωB97M-V's solvation. The separate reactants are the cluster alone, and the etchant with its waters, each at 1 mol/L but for water, which is pure. Every method's barrier is along the path whose top is the lowest found by ωB97M-V, though it may start from a minimum beside that path, and every method's highest free energy is on that same path, which needn't be the lowest by the other methods. These calculations missed their check against measurements. ωB97M-V's barriers are 13 kJ/mol (17%) off on average for molecules in water, and order 49 of 53 clearly different pairs rightly, but its differences are about as far off as the measured ones are large. Against films' etch rates it's 27 kJ/mol (30%) off for Si, Ge and their compounds, and 44 (54%) too low for metals' oxides. It orders only 24 of 35 clear pairs of films rightly, and wrongly makes nitride faster than silica in dilute HF, and Ge slower than Si in H₂O₂."], "members": [{"member": "Si(OH)₃–OSi(OH)₃", "ωB97M-V": 48.5, "PBE0-D3(BJ)": 44.0, "r²SCAN-D4": 32.7, "LC-ωPBE-D3(BJ)": 54.6, "CCSD(T)": 60.5, "ωB97M-V in C-PCM": 43.9}, {"member": "Si(CH₃)(OH)₂–OSi(OH)₃", "ωB97M-V": 54.7, "PBE0-D3(BJ)": 54.2, "r²SCAN-D4": 43.1, "LC-ωPBE-D3(BJ)": 63.8, "ωB97M-V in C-PCM": 52.1}, {"member": "Si(CH₃)₃–OSi(OH)₃", "ωB97M-V": 94.5, "PBE0-D3(BJ)": 97.5, "r²SCAN-D4": 86.2, "LC-ωPBE-D3(BJ)": 104.1, "CCSD(T)": 105.5, "ωB97M-V in C-PCM": 94.0}], "agreement": {"margin": 4.0, "all methods": {"on_each_member's_sign": {"agree": 3, "disagree": 0}, "on_each_pair's_order": {"agree": 3, "disagree": 0}}, "PBE0-D3(BJ) against ωB97M-V": {"on_each_member's_sign": {"agree": 3, "disagree": 0}, "on_each_pair's_order": {"agree": 3, "disagree": 0}, "mean_difference": -0.667, "mean_absolute_difference_as_percent_of_the_mean_size": 4.0, "mean_absolute_difference_in_changes_between_members_as_percent_of_their_mean_size": 16.3}, "r²SCAN-D4 against ωB97M-V": {"on_each_member's_sign": {"agree": 3, "disagree": 0}, "on_each_pair's_order": {"agree": 3, "disagree": 0}, "mean_difference": -11.9, "mean_absolute_difference_as_percent_of_the_mean_size": 18.1, "mean_absolute_difference_in_changes_between_members_as_percent_of_their_mean_size": 16.3}, "LC-ωPBE-D3(BJ) against ωB97M-V": {"on_each_member's_sign": {"agree": 3, "disagree": 0}, "on_each_pair's_order": {"agree": 3, "disagree": 0}, "mean_difference": 8.27, "mean_absolute_difference_as_percent_of_the_mean_size": 12.5, "mean_absolute_difference_in_changes_between_members_as_percent_of_their_mean_size": 7.6}, "ωB97M-V in C-PCM against ωB97M-V": {"on_each_member's_sign": {"agree": 3, "disagree": 0}, "on_each_pair's_order": {"agree": 3, "disagree": 0}, "mean_difference": -2.57, "mean_absolute_difference_as_percent_of_the_mean_size": 3.9, "mean_absolute_difference_in_changes_between_members_as_percent_of_their_mean_size": 8.9}, "CCSD(T) against ωB97M-V": {"on_each_member's_sign": {"agree": 2, "disagree": 0}, "on_each_pair's_order": {"agree": 1, "disagree": 0}, "mean_difference": 11.5, "mean_absolute_difference_as_percent_of_the_mean_size": 16.1, "mean_absolute_difference_in_changes_between_members_as_percent_of_their_mean_size": 2.2}}}]}